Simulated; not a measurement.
{"material": "P4₂/nmc HfO₂(001) on Fdd2 Ag₂O₃(010)", "family": "junctions of semiconductors and insulators", "design": {"substrate": "Ag2O3", "film": "HfO2 P4_2/nmc", "fit": 1}, "method": "One abrupt interface between two stoichiometric slabs in vacuum, at 0 K, with the film strained to the substrate. Indices are on the axes of each space group's standard setting. Each crystal was relaxed beforehand in r²SCAN+rVV10 in VASP. The learned potential PET-MAD ranked its faces and endings, and with D3 chose the arrangement, and but for magnetic metals and some other magnets set the film's thinning and inner displacements and each slab's far face, which DFT holds as they are. r²SCAN+rVV10 in our DFT code (PAW, 480 eV, dipole correction) relaxed up to 6 Å on each side of the interface, and the same atoms of each slab alone, for up to three pairs of endings. The values are those of the pair with the highest work of separation less the cost of its two cuts, which is the potential's less what the bare slabs gain in DFT. Band edges are those of the unstrained bulk crystals in HSE06, plus any spin–orbit shift from r²SCAN in VASP, lined up by the atoms' potentials in each slab's middle, and followed to the interface along any field there.", "check_against_measurements": {"summary": "The valence offsets were compared with published measurements on 103 pairs, whatever face was measured, and the conduction offsets on 40, many of them derived from measured gaps. They were 0.91 and 0.93 eV off (root mean square). Half of the valence offsets were within 0.38 eV, but 19 missed by over 1 eV, and the worst by 3.9 eV. Sorted afterwards, those with a face that is said to be made neutral by a partly filled plane, or with a warning of a field, did no better than predicting no change, and those with a gap of over 6 eV were about 1.2 eV off. The work and the dipole are unchecked. About a fifth of the library was added after this comparison: most of its magnets, ordered alloys and semimetals, every crystal of over 24 atoms, and those with Pr, Nd or a noble gas.", "properties": {"valence offset": {"bar": "missed, with a mean error in a change of 0.92 eV, against a bar of 0.35 and 1.76 for predicting no change", "least_change_taken_as_resolved": "0.95 eV"}, "conduction offset": {"bar": "missed, with a mean error in a change of 0.70 eV, against a bar of 0.35 and 1.42 for predicting no change", "least_change_taken_as_resolved": "0.95 eV"}}}, "known_limit": "Our DFT code often warns that a k-mesh, which is shifted off Γ, lacks the crystal's symmetry. For 107 bulk crystals with that warning, the HSE06 gaps were within 0.1 eV of VASP's. Its effect on the slabs is untested.", "warnings": ["Nothing tests how far the two crystals would react in time, or whether this interface could be grown. Other faces, endings or oxygen contents can give very different values."], "caution": "Some of these results are doubtful; see the notes after them.", "substrate": {"formula": "Ag2O3", "space_group": "Fdd2", "lattice_lengths_A": [10.478, 12.9, 3.621], "face": "(010)", "cells_in_the_ending": 1, "outer_planes_before_relaxing": "O, Ag at 0.5 Å, O at 1.1 Å, Ag at 1.7 Å", "on_the_relaxed_bare_face": "each element's outermost atom lies at a depth of 0.0 Å for O and 0.5 Å for Ag", "hse06_gap_eV": 1.7, "r2scan_rvv10_gap_without_spin_orbit_coupling_eV": 0.71, "spin_orbit_coupling_included": true, "bare_ionisation_energy_eV": 7.63, "bare_electron_affinity_eV": 5.93}, "film": {"formula": "HfO2", "space_group": "P4_2/nmc", "lattice_lengths_A": [3.564, 3.564, 5.152], "face": "(001)", "cells_in_the_ending": 1, "outer_planes_before_relaxing": "O, Hf at 1.0 Å, O at 2.1 Å, O at 2.6 Å", "on_the_relaxed_bare_face": "each element's outermost atom lies at a depth of 0.0 Å for O and 0.9 Å for Hf", "note": "The lattice lengths are the unstrained crystal's, and the bare levels the strained film's.", "hse06_gap_eV": 6.3, "r2scan_rvv10_gap_without_spin_orbit_coupling_eV": 5.16, "spin_orbit_coupling_included": true, "bare_ionisation_energy_eV": 8.89, "bare_electron_affinity_eV": 2.59}, "fit": "3 cells of HfO₂(001) on 2 of Ag₂O₃(010), with [100] along [001], in 37.9 Å² and 133 atoms; the film is strained by +1.6% and −2.0% in the plane and +0.3% along its normal", "values": {"valence_offset_eV": -0.8, "conduction_offset_eV": 3.8, "work_of_separation_J_per_m2": 1.79, "shortest_distance_across_A": 1.98, "interface_dipole_eV": 0.46, "alignment": "straddling (type I), with the lower conduction edge in Ag₂O₃ and the higher valence edge in Ag₂O₃"}, "standard_errors": {}, "definitions": {"valence_offset_eV": "The film's valence edge less the substrate's.", "conduction_offset_eV": "The film's conduction edge less the substrate's.", "work_of_separation_J_per_m2": "The energy to part the interface into two relaxed slabs, with the film still strained.", "shortest_distance_across_A": "The shortest distance between an atom of the substrate and one of the film.", "interface_dipole_eV": "How far joining raises the film's levels against the substrate's, from where a common vacuum level puts them."}, "search": ["the learned potential PET-MAD, with D3's dispersion, relaxed 32 placings, and has a work of separation of 1.82 J/m² for this one", "Ag₂O₃ ends, before relaxing and in one cell of its face, in O, Ag at 0.5 Å, O at 1.1 Å, Ag at 1.7 Å", "HfO₂ ends, before relaxing and in one cell of its face, in O, Hf at 1.0 Å, O at 2.1 Å, O at 2.6 Å"], "other_endings": [], "bonding": "shortest distance across 1.98 Å (O–Ag, the film's atom first); contacts within 1.17 times their covalent radii and 0.7 Å of both atoms' shortest: O–Ag 5.3 per nm² at 1.98–2.05 Å, Hf–O 5.3 per nm² at 2.20–2.37 Å", "structure": {"cell_A": [[3.621, 0.0, 0.0], [0.0, 10.478, 0.0], [0.0, 0.0, 53.76]], "symbols": "O Ag O Ag O O Ag O Ag O O Ag O Ag O O Ag O Ag O O Ag O Ag O O Ag O Ag O O Ag O Ag O O Ag O Ag O O Ag O Ag O O Ag O Ag O O Ag O Ag O O Ag O Ag O O Ag O Ag O O Ag O Ag O O Hf O O Hf O O Hf O O Hf O O Hf O O Hf O O Hf O O Hf O O Hf O O Hf O O Hf O O Hf O O Hf O O Hf O O Hf O O Hf O O Hf O O Hf O O Hf O O Hf O O Hf O", "substrate_atoms": 70, "positions_from_the_learned_potential_A": [[2.61, 2.63, 6.78], [1.23, 3.94, 7.26], [1.6, 0.02, 7.53], [2.8, 1.44, 8.35], [0.57, 2.78, 8.93], [3.2, 0.18, 9.94], [3.62, 3.99, 10.43], [2.36, 2.62, 11.05], [3.6, 1.22, 11.64], [3.21, 5.06, 12.09], [0.49, 2.44, 13.19], [2.72, 3.86, 13.65], [3.28, 0.0, 14.26], [0.91, 1.38, 14.86], [2.3, 2.8, 15.32], [1.4, 0.18, 16.42], [1.81, 4.0, 16.88], [0.56, 2.62, 17.48], [1.81, 1.24, 18.08], [1.4, 5.06, 18.54], [2.3, 2.44, 19.64], [0.91, 3.86, 20.1], [1.47, 0.0, 20.71], [2.72, 1.38, 21.31], [0.49, 2.8, 21.77], [3.21, 0.18, 22.87], [3.61, 4.01, 23.31], [2.37, 2.61, 23.94], [0.01, 1.24, 24.56], [3.22, 5.08, 24.97], [0.6, 2.48, 26.09], [2.83, 3.91, 26.57], [3.31, 0.09, 27.4], [1.09, 1.45, 27.73], [2.54, 2.74, 28.22], [0.8, 7.87, 6.78], [3.04, 9.18, 7.26], [3.41, 5.26, 7.53], [0.99, 6.67, 8.35], [2.38, 8.02, 8.93], [1.39, 5.41, 9.94], [1.81, 9.23, 10.43], [0.55, 7.86, 11.05], [1.79, 6.46, 11.64], [1.4, 10.3, 12.09], [2.3, 7.68, 13.19], [0.91, 9.09, 13.65], [1.47, 5.24, 14.26], [2.72, 6.62, 14.86], [0.49, 8.04, 15.32], [3.21, 5.42, 16.42], [0.0, 9.24, 16.88], [2.37, 7.86, 17.48], [0.0, 6.47, 18.08], [3.21, 10.3, 18.54], [0.49, 7.68, 19.64], [2.72, 9.09, 20.1], [3.28, 5.24, 20.71], [0.91, 6.62, 21.31], [2.3, 8.04, 21.77], [1.4, 5.42, 22.87], [1.79, 9.25, 23.34], [0.52, 7.85, 23.89], [1.78, 6.48, 24.52], [1.37, 10.28, 25.07], [2.29, 7.79, 25.99], [0.86, 9.12, 26.69], [1.46, 5.31, 26.99], [2.53, 6.79, 27.68], [0.25, 8.09, 28.47], [0.27, 5.24, 46.98], [0.27, 3.5, 46.0], [2.08, 3.5, 45.09], [0.27, 5.24, 44.35], [2.08, 5.24, 43.4], [2.11, 3.49, 42.37], [0.31, 5.24, 41.79], [0.3, 3.49, 40.75], [2.11, 3.49, 39.74], [0.3, 5.24, 39.21], [2.11, 5.24, 38.2], [2.11, 3.49, 37.13], [0.3, 5.24, 36.65], [0.3, 3.49, 35.59], [2.11, 3.45, 34.6], [0.25, 5.23, 34.13], [2.09, 5.23, 33.12], [1.68, 3.5, 32.1], [3.35, 5.28, 31.51], [2.61, 3.71, 30.18], [0.77, 4.23, 29.52], [0.27, 1.75, 46.98], [0.27, 0.0, 46.0], [2.08, 0.0, 45.09], [0.27, 1.75, 44.35], [2.08, 1.74, 43.4], [2.11, 10.48, 42.37], [0.31, 1.74, 41.79], [0.3, 10.48, 40.75], [2.11, 10.48, 39.74], [0.3, 1.74, 39.21], [2.11, 1.74, 38.2], [2.11, 10.48, 37.13], [0.3, 1.74, 36.65], [0.3, 10.48, 35.59], [2.11, 10.47, 34.58], [0.3, 1.71, 33.91], [2.14, 1.74, 32.94], [1.79, 10.44, 31.96], [3.19, 1.82, 30.98], [3.18, 10.44, 30.2], [1.4, 0.24, 29.35], [0.27, 8.74, 46.98], [0.27, 6.99, 46.0], [2.08, 6.99, 45.09], [0.27, 8.73, 44.35], [2.08, 8.73, 43.4], [2.11, 6.98, 42.37], [0.31, 8.73, 41.79], [0.3, 6.98, 40.75], [2.11, 6.98, 39.74], [0.3, 8.73, 39.21], [2.11, 8.73, 38.2], [2.11, 6.98, 37.13], [0.3, 8.73, 36.65], [0.3, 6.98, 35.59], [2.12, 7.02, 34.6], [0.29, 8.76, 33.98], [2.13, 8.73, 33.01], [1.54, 7.0, 32.14], [3.37, 8.63, 31.12], [0.47, 6.81, 30.38], [2.29, 6.27, 29.57]], "relaxed_positions_A": [[2.61, 2.63, 6.78], [1.23, 3.94, 7.26], [1.6, 0.02, 7.53], [2.8, 1.44, 8.35], [0.57, 2.78, 8.93], [3.2, 0.18, 9.94], [3.62, 3.99, 10.43], [2.36, 2.62, 11.05], [3.6, 1.22, 11.64], [3.21, 5.06, 12.09], [0.49, 2.44, 13.19], [2.72, 3.86, 13.65], [3.28, 0.0, 14.26], [0.91, 1.38, 14.86], [2.3, 2.8, 15.32], [1.4, 0.18, 16.42], [1.81, 4.0, 16.88], [0.56, 2.62, 17.48], [1.81, 1.24, 18.08], [1.4, 5.06, 18.54], [2.3, 2.44, 19.64], [0.91, 3.86, 20.1], [1.47, 0.0, 20.71], [2.72, 1.38, 21.31], [0.49, 2.8, 21.77], [3.21, 0.18, 22.87], [3.63, 4.0, 23.32], [2.4, 2.61, 23.92], [0.03, 1.24, 24.54], [3.21, 5.08, 24.96], [0.61, 2.48, 26.06], [2.84, 3.9, 26.57], [3.32, 0.07, 27.35], [1.1, 1.42, 27.71], [2.56, 2.71, 28.2], [0.8, 7.87, 6.78], [3.04, 9.18, 7.26], [3.41, 5.26, 7.53], [0.99, 6.67, 8.35], [2.38, 8.02, 8.93], [1.39, 5.41, 9.94], [1.81, 9.23, 10.43], [0.55, 7.86, 11.05], [1.79, 6.46, 11.64], [1.4, 10.3, 12.09], [2.3, 7.68, 13.19], [0.91, 9.09, 13.65], [1.47, 5.24, 14.26], [2.72, 6.62, 14.86], [0.49, 8.04, 15.32], [3.21, 5.42, 16.42], [0.0, 9.24, 16.88], [2.37, 7.86, 17.48], [0.0, 6.47, 18.08], [3.21, 10.3, 18.54], [0.49, 7.68, 19.64], [2.72, 9.09, 20.1], [3.28, 5.24, 20.71], [0.91, 6.62, 21.31], [2.3, 8.04, 21.77], [1.4, 5.42, 22.87], [1.81, 9.25, 23.34], [0.55, 7.86, 23.88], [1.8, 6.49, 24.5], [1.38, 10.28, 25.06], [2.3, 7.78, 25.97], [0.87, 9.11, 26.67], [1.48, 5.28, 26.98], [2.56, 6.78, 27.65], [0.26, 8.1, 28.42], [0.31, 5.21, 46.96], [0.32, 3.47, 45.98], [2.13, 3.47, 45.07], [0.32, 5.21, 44.34], [2.12, 5.21, 43.39], [2.15, 3.46, 42.36], [0.35, 5.21, 41.78], [0.35, 3.46, 40.74], [2.16, 3.46, 39.72], [0.35, 5.21, 39.2], [2.16, 5.21, 38.18], [2.16, 3.46, 37.12], [0.35, 5.21, 36.63], [0.35, 3.46, 35.57], [2.15, 3.42, 34.58], [0.3, 5.2, 34.11], [2.13, 5.2, 33.11], [1.71, 3.48, 32.08], [3.38, 5.25, 31.5], [2.63, 3.69, 30.17], [0.8, 4.2, 29.5], [0.31, 1.72, 46.96], [0.32, -0.02, 45.98], [2.13, -0.02, 45.07], [0.32, 1.72, 44.34], [2.12, 1.72, 43.39], [2.15, 10.45, 42.36], [0.35, 1.72, 41.78], [0.35, 10.45, 40.74], [2.16, 10.45, 39.72], [0.35, 1.72, 39.2], [2.16, 1.72, 38.18], [2.16, 10.45, 37.12], [0.35, 1.72, 36.63], [0.35, 10.45, 35.57], [2.15, 10.45, 34.56], [0.33, 1.68, 33.89], [2.17, 1.72, 32.94], [1.82, 10.42, 31.94], [3.22, 1.8, 30.96], [3.19, 10.41, 30.19], [1.41, 0.2, 29.33], [0.31, 8.71, 46.96], [0.32, 6.96, 45.98], [2.13, 6.96, 45.07], [0.32, 8.71, 44.34], [2.12, 8.7, 43.39], [2.15, 6.96, 42.36], [0.35, 8.7, 41.78], [0.35, 6.95, 40.74], [2.16, 6.95, 39.72], [0.35, 8.7, 39.2], [2.16, 8.7, 38.18], [2.16, 6.95, 37.12], [0.35, 8.7, 36.63], [0.35, 6.95, 35.57], [2.16, 7.0, 34.58], [0.33, 8.74, 33.96], [2.17, 8.7, 33.01], [1.56, 6.97, 32.13], [3.39, 8.6, 31.1], [0.49, 6.79, 30.38], [2.31, 6.27, 29.55]], "largest_force_eV_per_A": 0.062}, "notes_on_the_results": {"warnings": ["The joined cell has rearranged, moving an atom of O in HfO₂ by 1.5 Å, and another search could end elsewhere."]}, "run_times": ["structure search with the learned potential PET-MAD and D3 (133 atoms): 259 s on 16 vCPUs (AMD EPYC).", "r²SCAN+rVV10 potentials and edges of a bulk crystal in our DFT code, 2 runs (6 to 10 atoms): 4 to 10 s each on 16 vCPUs (AMD EPYC, Intel Xeon).", "HSE06 band edges of a bulk crystal in our DFT code, 2 runs (6 to 10 atoms): 7 to 29 s each on 16 vCPUs (AMD EPYC, Intel Xeon).", "r²SCAN+rVV10 relaxation of a slab in our DFT code, 3 runs (63 to 133 atoms): 87 to 721 s each on 16 vCPUs (AMD EPYC, Intel Xeon).", "r²SCAN+rVV10 single point of a slab in our DFT code, 3 runs (63 to 133 atoms): 31 to 141 s each on 16 vCPUs (AMD EPYC, Intel Xeon)."]}